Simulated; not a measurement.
{"property": "segregation of a dopant, solute or vacancy to a planar fault", "host": "ZnTe", "host_structure": "zinc-blende", "fault": "coherent twin boundary on (1 1 1)", "guest": "As on a site of Te, at a charge of −1", "series": ["Guests on sites of Te at the coherent twin boundary on (1 1 1) in zinc-blende ZnTe"], "definition": "A segregation energy is that of the cell with the guest at a site, less that with it at the reference, 8.4 Å from the fault's middle. A negative one means that the fault binds the guest. The twin is a rotated one, which keeps the crystal's polarity. The cell has a uniform background of opposite charge, and no free carriers. The record is for this charge alone, which needn't be the stable one. The fault is polar: in r²SCAN an electron's potential energy steps by −0.009 eV across it, as the height rises towards the cation face. So a negative guest lies 0.009 eV higher anywhere below the fault, until free carriers screen the step. Its energies are shifted to count from the crystal on the other side, with the repeated cell's own field taken out. Every method takes r²SCAN's step, so they agree more than they otherwise would.", "method": "r²SCAN, with plane waves and PAW, in a fixed periodic cell of 240 sites, in which the faults lie 18 Å apart and the guest 15.0 Å from its images. The learned potential PET-MAD, which knows no charge, relaxed 20 starts, with the guest or its neighbours pushed off each site. r²SCAN relaxed every atom, from each ideal site, shaken and without symmetry. The plane waves faded out smoothly about a cutoff of 390 eV, with Gaussian smearing of 0.01 eV, and energies are taken to zero width. The k-mesh was 2×2×1, shifted off Γ. The DFT code's search for lower electronic states ran on each final structure, and included magnetic ones. HSE06 and PBEsol repeated the main sites as single points on r²SCAN's structures, at 300 and 300 eV. The structures were scaled by 0.992 for PBEsol, which brings the pure host to that functional's own volume. There is no spin–orbit coupling, and no vibration or temperature. Neighbours are listed out to 3.23 Å, or to 1.22 times the nearest one's distance if that is more.", "known_errors": "No segregation energy has been checked against a measurement. Wider or longer cells moved ten guests' energies by 0.003 eV (3%) on average, and at most by 0.019. A search with about three times the starts, and harder shakes, changed one of 32 cases drawn at random by over 0.01 eV: an interstitial H, by 0.08. None of those guests had a lone pair.", "segregation_energy_on_the_site_nearest_the_fault's_middle_eV": {"r2SCAN": 0.026, "HSE06": 0.021, "PBEsol": 0.024}, "agreement": "The methods agree on the sign. They span 0.005, or 21% of their mean size.", "lowest_site_near_the_fault": {"height_ang": 4.86, "segregation_energy_eV": {"r2SCAN": 0.001, "HSE06": 0.001, "PBEsol": 0.0}}, "sites": [{"height_ang": 1.33, "segregation_energy_eV": {"r2SCAN": 0.026, "HSE06": 0.021, "PBEsol": 0.024}, "r2SCAN": {"without_the_guest": {"stacking": "hexagonal", "neighbours_ang": "3 Zn at 2.649, 1 Zn at 2.657", "bader_charge_e": -0.61}, "neighbours_ang": "3 Zn at 2.400, 1 Zn at 2.405", "move_off_the_site_ang": 0.0, "bader_charge_e": -0.78, "gap_on_a_mesh_that_misses_the_band_edges_eV": 2.19}}, {"height_ang": -2.22, "segregation_energy_eV": {"r2SCAN": 0.018, "HSE06": 0.016, "PBEsol": 0.019}, "r2SCAN": {"without_the_guest": {"stacking": "cubic", "neighbours_ang": "4 Zn at 2.648", "bader_charge_e": -0.61}, "neighbours_ang": "4 Zn at 2.399", "move_off_the_site_ang": 0.0, "bader_charge_e": -0.78, "gap_on_a_mesh_that_misses_the_band_edges_eV": 2.19}}, {"height_ang": 4.86, "segregation_energy_eV": {"r2SCAN": 0.001, "HSE06": 0.001, "PBEsol": 0.0}, "r2SCAN": {"without_the_guest": {"stacking": "cubic", "neighbours_ang": "4 Zn at 2.647", "bader_charge_e": -0.61}, "neighbours_ang": "4 Zn at 2.398", "move_off_the_site_ang": 0.0, "bader_charge_e": -0.78, "gap_on_a_mesh_that_misses_the_band_edges_eV": 2.2}}, {"height_ang": -5.75, "segregation_energy_eV": {"r2SCAN": 0.009}, "r2SCAN": {"without_the_guest": {"stacking": "cubic", "neighbours_ang": "4 Zn at 2.648", "bader_charge_e": -0.61}, "neighbours_ang": "4 Zn at 2.398", "move_off_the_site_ang": 0.0, "bader_charge_e": -0.78, "gap_on_a_mesh_that_misses_the_band_edges_eV": 2.2}}, {"height_ang": 8.39, "role": "the reference", "stands_at_eV": 0.0, "r2SCAN": {"without_the_guest": {"stacking": "cubic", "neighbours_ang": "4 Zn at 2.648", "bader_charge_e": -0.61}, "neighbours_ang": "4 Zn at 2.398", "move_off_the_site_ang": 0.0, "bader_charge_e": -0.78, "gap_on_a_mesh_that_misses_the_band_edges_eV": 2.2}}], "clean_fault_r2SCAN": {"energy_mJ_per_m2": 10.8, "expansion_along_the_normal_ang": 0.017, "volume_for_each_site_ang3": 28.6}, "perfect_crystal_r2SCAN": {"space_group": "F-43m (216)", "unstrained_cell_to_which_the_indices_refer": {"a_ang": 6.114, "b_ang": 6.114, "c_ang": 6.114, "alpha": 90.0, "beta": 90.0, "gamma": 90.0}, "bulk_modulus_at_fixed_shape_and_sites_GPa": 50, "unstrained_gap_eV": 1.8}, "structures_r2SCAN": {"about": "The atoms are those nearest the guest, in Å from it, with z along the fault's normal.", "cell_ang": [[12.97, -7.488, 0.0], [0.0, 14.977, 0.0], [0.0, 0.0, 35.335]], "at_a_height_of_1.33_ang": ["As 0.000 0.000 0.000", "Zn 1.960 1.132 0.797", "Zn -0.001 -2.263 0.798", "Zn -1.959 1.132 0.799", "Zn 0.000 0.001 -2.405", "Te 2.153 1.244 3.489", "Te 0.000 -2.486 3.489", "Te -2.154 1.244 3.489", "Te 4.287 0.012 0.007", "Te -2.134 -3.718 0.007", "Te 2.134 -3.718 0.007", "Te -4.287 0.012 0.007", "Te 2.153 3.708 0.007", "Te -2.154 3.708 0.007", "Te 0.000 -2.463 -3.520", "Te 2.133 1.232 -3.520", "Te -2.133 1.232 -3.520"], "at_the_reference": ["As 0.000 0.000 0.000", "Zn 0.000 0.000 -2.397", "Zn 1.961 1.132 0.791", "Zn -0.001 -2.264 0.791", "Zn -1.961 1.132 0.791", "Te 2.153 1.243 3.486", "Te -0.001 -2.487 3.486", "Te -2.154 1.243 3.486", "Te -2.133 -1.231 -3.504", "Te 2.133 -1.231 -3.504", "Te 0.000 2.463 -3.504", "Te 2.134 -3.719 0.008", "Te 2.153 3.708 0.008", "Te 4.288 0.011 0.008", "Te -2.134 -3.719 0.008", "Te -4.288 0.011 0.008", "Te -2.154 3.707 0.008"]}, "run_times": ["r²SCAN relaxation of the perfect crystal, in the DFT code (2 atoms): 9 s on 8 vCPUs (AMD EPYC).", "r²SCAN relaxation of a fault, with single points of it and of the perfect crystal, in the DFT code, 2 runs (20 to 40 atoms): 104 to 826 s each on 16 vCPUs (Intel Xeon).", "a search of a guest's sites and forms on the learned potential PET-MAD (240 atoms): 82 s on 16 vCPUs (Intel Xeon).", "r²SCAN runs of the wide cell without a guest, in the DFT code, 2 runs (240 atoms): 63 to 395 s each on 16 vCPUs (AMD EPYC, Intel Xeon).", "r²SCAN relaxation and single point of a guest at one site, in the DFT code, 5 runs (240 atoms): 926 to 5,809 s each on 16 vCPUs (AMD EPYC, Intel Xeon).", "HSE06 single points on r²SCAN's structures, in the DFT code (240 atoms): 184 s on one H100.", "PBEsol search for the perfect crystal's volume, in the DFT code (2 atoms): 5 s on 8 vCPUs (AMD EPYC).", "PBEsol single points on r²SCAN's structures, in the DFT code, 4 runs (240 atoms): 333 to 458 s each on 16 vCPUs (AMD EPYC, Intel Xeon 6975P-C)."]}